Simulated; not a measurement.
{"series": "The (100) films of Ir (fcc), with Cl on the upper face", "what_changes": "the thickness", "about": "These values are gathered from the members' own records, and the series may have further members that aren't given here. A pair of members is compared in the methods that have both. The methods disagree on it if two put it in opposite orders, each by more than any stated margin, and it's otherwise too close to tell if one is within that margin. Signs are counted likewise. A percentage is null where the mean size is within the margin. Agreement between methods doesn't show that they're right.", "quantities": [{"quantity": "the ballistic conductance per area along [011], in 1/(fΩ m²)", "methods_and_checks": ["Plane-wave DFT in VASP, for perfect, free-standing cuts through the crystal, relaxed in r²SCAN, and scaled to each other method's lattice. The cover has one atom in every 2 repeats of the bare film, or 6.7 per nm². It's perfectly ordered, so it changes the bands but scatters nothing. Its atoms lie 3.9 Å apart, in rows that are 3.9 Å apart and run at 45° to [011] and 0° to [001]. PBEsol+SOC has spin–orbit coupling. Sizes are nominal. The ballistic conductance counts the open channels at 300 K, and isn't a resistivity. It hasn't been checked against measurements."], "members": [{"member": "0.77 nm, of Ir8Cl", "r²SCAN": 1.4, "PBEsol": 1.45, "RPBE": 1.39, "PBEsol+SOC": 1.32}, {"member": "1.16 nm, of Ir12Cl", "r²SCAN": 1.15, "PBEsol": 1.17, "RPBE": 1.14, "PBEsol+SOC": 1.09}], "agreement": {"margin": 0.06, "all methods": {"on_each_member's_sign": {"agree": 2, "disagree": 0}, "on_each_pair's_order": {"agree": 1, "disagree": 0}}, "PBEsol against r²SCAN": {"on_each_member's_sign": {"agree": 2, "disagree": 0}, "on_each_pair's_order": {"agree": 1, "disagree": 0}, "mean_difference": 0.035, "mean_absolute_difference_as_percent_of_the_mean_size": 2.7, "mean_absolute_difference_in_changes_between_members_as_percent_of_their_mean_size": 12.0}, "RPBE against r²SCAN": {"on_each_member's_sign": {"agree": 2, "disagree": 0}, "on_each_pair's_order": {"agree": 1, "disagree": 0}, "mean_difference": -0.01, "mean_absolute_difference_as_percent_of_the_mean_size": 0.8, "mean_absolute_difference_in_changes_between_members_as_percent_of_their_mean_size": 0.0}, "PBEsol+SOC against r²SCAN": {"on_each_member's_sign": {"agree": 2, "disagree": 0}, "on_each_pair's_order": {"agree": 1, "disagree": 0}, "mean_difference": -0.07, "mean_absolute_difference_as_percent_of_the_mean_size": 5.5, "mean_absolute_difference_in_changes_between_members_as_percent_of_their_mean_size": 8.0}}}, {"quantity": "the ballistic conductance per area along [001], in 1/(fΩ m²)", "methods_and_checks": ["Plane-wave DFT in VASP, for perfect, free-standing cuts through the crystal, relaxed in r²SCAN, and scaled to each other method's lattice. The cover has one atom in every 2 repeats of the bare film, or 6.7 per nm². It's perfectly ordered, so it changes the bands but scatters nothing. Its atoms lie 3.9 Å apart, in rows that are 3.9 Å apart and run at 45° to [011] and 0° to [001]. PBEsol+SOC has spin–orbit coupling. Sizes are nominal. The ballistic conductance counts the open channels at 300 K, and isn't a resistivity. It hasn't been checked against measurements."], "members": [{"member": "0.77 nm, of Ir8Cl", "r²SCAN": 1.5, "PBEsol": 1.54, "RPBE": 1.48, "PBEsol+SOC": 1.36}, {"member": "1.16 nm, of Ir12Cl", "r²SCAN": 1.26, "PBEsol": 1.28, "RPBE": 1.25, "PBEsol+SOC": 1.19}], "agreement": {"margin": 0.06, "all methods": {"on_each_member's_sign": {"agree": 2, "disagree": 0}, "on_each_pair's_order": {"agree": 1, "disagree": 0}}, "PBEsol against r²SCAN": {"on_each_member's_sign": {"agree": 2, "disagree": 0}, "on_each_pair's_order": {"agree": 1, "disagree": 0}, "mean_difference": 0.03, "mean_absolute_difference_as_percent_of_the_mean_size": 2.2, "mean_absolute_difference_in_changes_between_members_as_percent_of_their_mean_size": 8.3}, "RPBE against r²SCAN": {"on_each_member's_sign": {"agree": 2, "disagree": 0}, "on_each_pair's_order": {"agree": 1, "disagree": 0}, "mean_difference": -0.015, "mean_absolute_difference_as_percent_of_the_mean_size": 1.1, "mean_absolute_difference_in_changes_between_members_as_percent_of_their_mean_size": 4.2}, "PBEsol+SOC against r²SCAN": {"on_each_member's_sign": {"agree": 2, "disagree": 0}, "on_each_pair's_order": {"agree": 1, "disagree": 0}, "mean_difference": -0.105, "mean_absolute_difference_as_percent_of_the_mean_size": 7.6, "mean_absolute_difference_in_changes_between_members_as_percent_of_their_mean_size": 29.2}}}, {"quantity": "the adsorption energy over half a molecule, in eV", "methods_and_checks": ["Plane-wave DFT in VASP, for perfect, free-standing cuts through the crystal, relaxed in r²SCAN, and scaled to each other method's lattice. The cover has one atom in every 2 repeats of the bare film, or 6.7 per nm². It's perfectly ordered, so it changes the bands but scatters nothing. Its atoms lie 3.9 Å apart, in rows that are 3.9 Å apart and run at 45° to [011] and 0° to [001]. PBEsol+SOC has spin–orbit coupling. Sizes are nominal. The ballistic conductance counts the open channels at 300 K, and isn't a resistivity. It hasn't been checked against measurements."], "members": [{"member": "0.77 nm, of Ir8Cl", "r²SCAN": -2.18, "PBEsol": -2.14, "RPBE": -1.65}, {"member": "1.16 nm, of Ir12Cl", "r²SCAN": -2.09, "PBEsol": -2.06, "RPBE": -1.57}], "agreement": {"margin": 0.03, "all methods": {"on_each_member's_sign": {"agree": 2, "disagree": 0}, "on_each_pair's_order": {"agree": 1, "disagree": 0}}, "PBEsol against r²SCAN": {"on_each_member's_sign": {"agree": 2, "disagree": 0}, "on_each_pair's_order": {"agree": 1, "disagree": 0}, "mean_difference": 0.035, "mean_absolute_difference_as_percent_of_the_mean_size": 1.6, "mean_absolute_difference_in_changes_between_members_as_percent_of_their_mean_size": 11.1}, "RPBE against r²SCAN": {"on_each_member's_sign": {"agree": 2, "disagree": 0}, "on_each_pair's_order": {"agree": 1, "disagree": 0}, "mean_difference": 0.525, "mean_absolute_difference_as_percent_of_the_mean_size": 24.6, "mean_absolute_difference_in_changes_between_members_as_percent_of_their_mean_size": 11.1}}}]}